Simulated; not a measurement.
{"material": "Fm-3m PbS(111) on R-3m Ca₂AsI(0001)", "family": "junctions of semiconductors and insulators", "design": {"substrate": "Ca2AsI", "film": "PbS", "fit": 1}, "method": "One abrupt interface between two stoichiometric slabs in vacuum, at 0 K, with the film strained to the substrate. Indices are on the axes of each space group's standard setting. Each crystal was relaxed beforehand in r²SCAN+rVV10 in VASP. The learned potential PET-MAD ranked its faces and endings, and with D3 chose the arrangement, and but for magnetic metals and some other magnets set the film's thinning and inner displacements and each slab's far face, which DFT holds as they are. r²SCAN+rVV10 in our DFT code (PAW, 480 eV, dipole correction) relaxed up to 6 Å on each side of the interface, and the same atoms of each slab alone, for up to three pairs of endings. The values are those of the pair with the highest work of separation less the cost of its two cuts, which is the potential's less what the bare slabs gain in DFT. Band edges are those of the unstrained bulk crystals in HSE06, plus any spin–orbit shift, lined up by the atoms' potentials in each slab's middle, and followed to the interface along any field there. The spin–orbit shifts of PbS are HSE06's own, on that build. They're how far the whole zone's edges move, against the mean potential, when the coupling is turned on. The spin–orbit shifts of Ca₂AsI are from r²SCAN in VASP.", "check_against_measurements": {"summary": "The valence offsets were compared with published measurements on 103 pairs, whatever face was measured, and the conduction offsets on 40, many of them derived from measured gaps. They were 0.91 and 0.93 eV off (root mean square). Half of the valence offsets were within 0.38 eV, but 19 missed by over 1 eV, and the worst by 3.9 eV. Sorted afterwards, those with a face that is said to be made neutral by a partly filled plane, or with a warning of a field, did no better than predicting no change, and those with a gap of over 6 eV were about 1.2 eV off. The work and the dipole are unchecked. About a fifth of the library was added after this comparison: most of its magnets, ordered alloys and semimetals, every crystal of over 24 atoms, and those with Pr, Nd or a noble gas.", "properties": {"valence offset": {"bar": "missed, with a mean error in a change of 0.92 eV, against a bar of 0.35 and 1.76 for predicting no change", "least_change_taken_as_resolved": "0.95 eV"}, "conduction offset": {"bar": "missed, with a mean error in a change of 0.70 eV, against a bar of 0.35 and 1.42 for predicting no change", "least_change_taken_as_resolved": "0.95 eV"}}}, "known_limit": "Our DFT code often warns that a k-mesh, which is shifted off Γ, lacks the crystal's symmetry. For 107 bulk crystals with that warning, the HSE06 gaps were within 0.1 eV of VASP's. Its effect on the slabs is untested.", "warnings": ["Nothing tests how far the two crystals would react in time, or whether this interface could be grown. Other faces, endings or oxygen contents can give very different values."], "caution": "Some of these results are doubtful; see the notes after them.", "substrate": {"formula": "Ca2AsI", "space_group": "R-3m", "lattice_lengths_A": [4.372, 4.372, 22.211], "face": "(0001)", "cells_in_the_ending": 2, "outer_planes_before_relaxing": "I, Ca₂ at 2.3 Å", "on_the_relaxed_bare_face": "each element's outermost atom lies at a depth of 0.0 Å for I, 2.0 Å for Ca and 3.4 Å for As", "hse06_gap_eV": 2.1, "r2scan_rvv10_gap_without_spin_orbit_coupling_eV": 1.8, "spin_orbit_coupling_included": true, "bare_ionisation_energy_eV": 5.05, "bare_electron_affinity_eV": 2.94}, "film": {"formula": "PbS", "space_group": "Fm-3m", "lattice_lengths_A": [5.944, 5.944, 5.944], "face": "(111)", "cells_in_the_ending": 2, "outer_planes_before_relaxing": "Pb, S₂ at 1.7 Å", "on_the_relaxed_bare_face": "each element's outermost atom lies at a depth of 0.0 Å for Pb and 1.3 Å for S", "note": "The lattice lengths are the unstrained crystal's, and the bare levels the strained film's.", "hse06_gap_eV": 0.3, "r2scan_rvv10_gap_without_spin_orbit_coupling_eV": 0.59, "spin_orbit_coupling_included": true, "bare_ionisation_energy_eV": 4.11, "bare_electron_affinity_eV": 3.81}, "fit": "2 cells of PbS(111) on 2 of Ca₂AsI(0001), with [10-1] along [11-20], in 33.1 Å² and 52 atoms; the film is strained by +4.0% and +4.0% in the plane and −4.8% along its normal", "values": {"valence_offset_eV": 0.21, "conduction_offset_eV": -1.59, "work_of_separation_J_per_m2": 0.24, "shortest_distance_across_A": 3.75, "interface_dipole_eV": -0.72, "alignment": "straddling (type I), with the lower conduction edge in PbS and the higher valence edge in PbS"}, "standard_errors": {}, "definitions": {"valence_offset_eV": "The film's valence edge less the substrate's.", "conduction_offset_eV": "The film's conduction edge less the substrate's.", "work_of_separation_J_per_m2": "The energy to part the interface into two relaxed slabs, with the film still strained.", "shortest_distance_across_A": "The shortest distance between an atom of the substrate and one of the film.", "interface_dipole_eV": "How far joining raises the film's levels against the substrate's, from where a common vacuum level puts them."}, "search": ["the learned potential PET-MAD, with D3's dispersion, relaxed 32 placings, and has a work of separation of 0.25 J/m² for this one", "Ca₂AsI(0001) is made neutral by a partly filled outer plane, and ends, before relaxing and in 2 cells of its face, in I, Ca₂ at 2.3 Å", "PbS(111) is made neutral by a partly filled outer plane, and ends, before relaxing and in 2 cells of its face, in Pb, S₂ at 1.7 Å"], "other_endings": [], "bonding": "shortest distance across 3.75 Å (Pb–Ca, the film's atom first); contacts within 1.17 times their covalent radii and 0.7 Å of both atoms' shortest: Pb–Ca 3.0 per nm² at 3.75 Å", "structure": {"cell_A": [[-2.186, 3.786, 0.0], [-6.558, -3.786, 0.0], [0.0, 0.0, 60.48]], "symbols": "I Ca Ca As As Ca Ca I I Ca Ca As As Ca Ca I I Ca Ca As As Ca Ca I Pb S S Pb Pb S S Pb Pb S S Pb Pb S S Pb Pb S S Pb Pb S S Pb Pb S S Pb", "substrate_atoms": 24, "positions_from_the_learned_potential_A": [[-2.31, 1.19, 7.42], [-4.26, 0.06, 9.62], [-2.34, 3.7, 9.43], [-4.38, 2.52, 11.11], [-6.56, -1.27, 10.85], [-6.62, 1.23, 12.37], [-2.14, 1.29, 12.46], [-0.0, 0.0, 14.67], [-4.37, 0.0, 14.67], [-2.19, -1.26, 16.92], [-6.56, -1.26, 16.92], [-2.19, 1.26, 18.37], [-6.56, 1.26, 18.37], [-4.37, 0.0, 19.81], [-6.56, -3.79, 19.81], [-6.56, -1.26, 22.07], [-2.19, -1.26, 22.07], [-2.22, 1.25, 24.3], [-4.33, -2.49, 24.36], [-6.54, -3.77, 25.67], [-4.38, 0.0, 25.85], [-2.07, -1.18, 27.26], [-6.65, -1.31, 27.17], [-2.13, 1.31, 29.25], [-6.32, -3.61, 53.06], [-6.41, -1.14, 51.78], [-1.62, -0.9, 51.58], [-1.84, 1.5, 50.03], [-4.01, -2.28, 50.02], [-6.04, -3.45, 48.36], [-4.1, 0.19, 48.43], [-1.8, -1.0, 46.73], [-6.17, -1.0, 46.73], [-1.8, 1.52, 45.1], [-3.98, -2.26, 45.1], [-3.98, 0.26, 43.46], [-6.17, -3.53, 43.46], [-1.8, -1.0, 41.83], [-6.17, -1.0, 41.83], [-3.98, -2.26, 40.19], [-1.8, 1.52, 40.19], [-3.98, 0.26, 38.56], [-6.17, -3.53, 38.56], [-6.17, -1.0, 36.92], [-1.8, -1.0, 36.92], [-4.1, -2.34, 35.36], [-1.64, 1.61, 35.17], [-6.13, -3.5, 33.6], [-3.97, 0.27, 33.66], [-5.76, -0.77, 31.64], [-1.91, -1.07, 32.27], [-3.56, -2.02, 30.52]], "relaxed_positions_A": [[-2.31, 1.19, 7.42], [-4.26, 0.06, 9.62], [-2.34, 3.7, 9.43], [-4.38, 2.52, 11.11], [-6.56, -1.27, 10.85], [-6.62, 1.23, 12.37], [-2.14, 1.29, 12.46], [0.0, 0.0, 14.67], [-4.37, 0.0, 14.67], [-2.19, -1.26, 16.92], [-6.56, -1.26, 16.92], [-2.19, 1.26, 18.37], [-6.56, 1.26, 18.37], [-4.37, 0.0, 19.81], [-6.56, -3.79, 19.81], [-6.56, -1.26, 22.07], [-2.19, -1.26, 22.07], [-2.23, 1.25, 24.29], [-4.34, -2.5, 24.35], [-6.55, -3.77, 25.65], [-4.39, -0.0, 25.86], [-2.07, -1.19, 27.24], [-6.67, -1.32, 27.13], [-2.13, 1.31, 29.26], [-6.31, -3.61, 53.03], [-6.4, -1.13, 51.74], [-1.61, -0.89, 51.55], [-1.83, 1.5, 49.99], [-4.0, -2.27, 49.98], [-6.03, -3.45, 48.32], [-4.09, 0.2, 48.39], [-1.79, -1.0, 46.7], [-6.16, -1.0, 46.7], [-1.79, 1.53, 45.06], [-3.97, -2.26, 45.06], [-3.97, 0.26, 43.43], [-6.16, -3.52, 43.43], [-1.79, -1.0, 41.79], [-6.16, -1.0, 41.79], [-3.97, -2.26, 40.16], [-1.79, 1.53, 40.16], [-3.97, 0.26, 38.52], [-6.16, -3.52, 38.52], [-6.16, -1.0, 36.89], [-1.79, -1.0, 36.89], [-4.11, -2.34, 35.33], [-1.63, 1.62, 35.16], [-6.11, -3.49, 33.59], [-3.94, 0.28, 33.69], [-5.78, -0.78, 31.72], [-1.89, -1.06, 32.28], [-3.57, -2.03, 30.57]], "largest_force_eV_per_A": 0.046}, "notes_on_the_results": {"warnings": ["Ca₂AsI's bare levels, and so the dipole, are those of its partly filled plane, and may be far from a real surface's. So may the line-up, where the crystals hardly bond.", "PbS's bare levels, and so the dipole, are those of its partly filled plane, and may be far from a real surface's. So may the line-up, where the crystals hardly bond.", "Spin–orbit coupling may close or invert PbS's gap, so its edges may be out by a few tenths of an eV.", "The comparison with measurements had no search of the whole zone, and took every spin–orbit shift from r²SCAN, so it doesn't test how the edges of PbS are found here."]}, "run_times": ["structure search with the learned potential PET-MAD and D3 (52 atoms): 110 s on 16 vCPUs (AMD EPYC).", "r²SCAN+rVV10 potentials and edges of a bulk crystal in our DFT code, 2 runs (2 to 4 atoms): 5 to 8 s each on 16 vCPUs (AMD EPYC).", "HSE06 band edges of a bulk crystal in our DFT code, 2 runs (2 to 4 atoms): 8 to 9 s each on 16 vCPUs (AMD EPYC).", "r²SCAN+rVV10 relaxation of a slab in our DFT code, 3 runs (24 to 52 atoms): 53 to 117 s each on 16 vCPUs (Intel Xeon).", "r²SCAN+rVV10 single point of a slab in our DFT code, 3 runs (24 to 52 atoms): 40 to 127 s each on 16 vCPUs (Intel Xeon).", "HSE06 band edges of Ca₂AsI, at listed points and over the zone, in our DFT code (4 atoms): 11 s on 16 vCPUs (Intel Xeon).", "HSE06 band edges of PbS, at listed points and over the zone, in our DFT code (2 atoms): 9 s on 16 vCPUs (AMD EPYC).", "HSE06 band edges of PbS over the zone, without and with spin–orbit coupling, each started from r²SCAN, in our DFT code (2 atoms): 54 s on 16 vCPUs (Intel Xeon)."]}